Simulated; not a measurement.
{"formula": "Ba2Cu2RhF12", "space_group": "P-1", "property": "a calculation that gave no result", "of": {"calculation": "an absorption spectrum", "settings": {"gap": "HSE06", "wavelength": 589, "thickness": 500}}, "method": {"name": "an absorption spectrum, for the crystal as relaxed in r²SCAN", "program": "dft"}, "notes": ["The remaining notes are on the crystal's structure and ground state.", "r²SCAN can choose the wrong magnetic order, or give one to a crystal that really has none."], "caution": "The crystal's structure or ground state is in some doubt; see the notes after the results.", "structure": {"cell": {"a": 5.308, "b": 6.963, "c": 7.336, "alpha": 64.92, "beta": 70.32, "gamma": 73.11}, "sites": [["Ba", "2i", 0.2123, 0.2952, 0.274], ["Cu", "2i", 0.448, 0.7192, 0.3342], ["Rh", "1a", 0, 0, 0], ["F", "2i", 0.0358, 0.7134, 1.0029], ["F", "2i", 0.0955, 0.8914, 0.2676], ["F", "2i", 0.2419, 0.4608, 0.5518], ["F", "2i", 0.3336, 0.8421, 0.5375], ["F", "2i", 0.3767, 1.0098, 0.852], ["F", "2i", 0.4771, 0.4026, 0.8631]], "relaxed_in": "r²SCAN", "starting_structure": "a guess, made by putting other elements into another crystal's structure, and relaxing or resizing it with learned potentials"}, "ground_state": {"method": "r²SCAN", "program": "dft", "energy_above_hull_meV_per_atom": 0, "magnetic_order": "antiferromagnetic", "kind_of_order_is_decided_in_this_method": false}, "notes_on_the_results": {"notes": ["It was stopped before it finished.", "The remaining notes are on the crystal's structure and ground state.", "The magnetic order is undecided, since the lowest states are too close to rank with confidence.", "A non-collinear magnetic order, of which none was calculated, is likely to be lower.", "Without a U, the gap in r²SCAN of a compound with moments on an open d shell can be several times too narrow."]}, "run_times": {"this_calculation": ["r²SCAN single point with independent-particle optics, unfinished (34 atoms, 240 k-points, 129 empty bands, spin-polarised): 5.0 h on 16 vCPUs (AMD EPYC)."]}}